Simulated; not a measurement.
{"formula": "Ag3AsSe4", "space_group": "I-42m", "property": "surface energy and work function", "of": {"face": "(1 1 0)", "termination": "half a plane of Ag, with Se at 0.18 Å beneath it as cut"}, "method": {"name": "r²SCAN+rVV10 on a slab", "program": "dft"}, "notes": ["The cut leaves half of one plane on each side, and a face that ends in a whole plane can have very different values.", "The cut breaks 12.3 Ag–Se (2.60 to 2.67 Å) bonds per nm², for the two new faces together.", "The slab is bare and stoichiometric. A learned potential (PET-OMat) chose its cut and starting positions, from which r²SCAN+rVV10 relaxed it.", "The remaining notes are on the crystal's structure and ground state.", "r²SCAN+rVV10 puts Cu's and Ag's filled d levels too high, so such a compound's gap is typically 0.6 to 1.1 eV too narrow, and can close."], "caution": "Some of these results are doubtful; see the notes after them.", "structure": {"cell": {"a": 5.969, "c": 11.518}, "sites": [["Ag", "2a", 0, 0, 0], ["Ag", "4d", 0, 0.5, 0.25], ["As", "2b", 0, 0, 0.5], ["Se", "8i", 0.2289, 0.2289, 0.3814]], "relaxed_in": "r²SCAN+rVV10", "starting_structure": "a guess, made by putting other elements into another crystal's structure, and relaxing or resizing it with learned potentials", "slab": {"atoms": 24, "thickness_A": 12.7, "surface_cell": {"a": 7.14, "b": 7.14, "gamma": 107.5}}}, "values": {"surface_energy_J_per_m2": null, "work_function_eV": null}, "ground_state": {"method": "r²SCAN+rVV10", "program": "dft", "energy_above_hull_meV_per_atom": 58, "magnetic_order": "none"}, "notes_on_the_results": {"notes": ["More than 3.5 Å below the face, neighbouring atoms move 0.5 Å against each other as the slab relaxes, so it may no longer be a piece of this crystal. So its figures are unreliable, and none is given as a value.", "The remaining notes are on the crystal's structure and ground state.", "Another structure of this formula, one built by analogy with a form of Ag₃PSe₄, in space group Pmn2_1, lies 19 meV per atom below the crystal."], "on_the_method": {"known_error": "None applies, since it gives no value."}}, "run_times": {"this_property": ["The learned potential PET-OMat, first guess at the structure, which DFT may not use (8 atoms): 10 s on 4 vCPUs (AMD EPYC).", "The learned potential PET-OMat, screening and relaxations of candidate slabs, 3 runs (at most 112 atoms): from 62 s (1 face) to 8.3 min (13 faces) on 16 vCPUs, summing to 11 min.", "r²SCAN+rVV10 relaxation in a fixed cell, 4 runs (cell with vacuum): from 61 s (24 atoms, 49 k-points, 5 steps) to 3.2 min (48 atoms, 21 k-points, 8 steps) on 16 vCPUs (AMD EPYC), summing to 8.4 min.", "r²SCAN+rVV10 single point, 7 runs: from 23 s (8 atoms, 1,024 k-points) to 2.9 min (48 atoms, 50 k-points, cell with vacuum) on 16 vCPUs (AMD EPYC), summing to 10 min.", "r²SCAN+rVV10 single point with band energies (24 atoms, 100 k-points, bands at 28 k-points, cell with vacuum): 1.7 min on 16 vCPUs (AMD EPYC).", "Together these used 8.4 vCPU-hours.", "These runs were for 4 cuts of its faces together."]}}